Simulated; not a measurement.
{"title": "Diffusion of In through ZrC, as an interstitial", "series": ["Guests in ZrC, between the sites", "In in conducting carbides, between the sites"], "method": "Plane-wave PAW DFT in our DFT code, in a neutral periodic cell of the ideal crystal, of fixed size, at 0 K, with no zero-point energy or spin–orbit coupling. The learned potential PET-OMat-S 1.0 proposed starting structures, and gives none of the values. r²SCAN relaxed them with quicker settings: a 2×2×2 k-mesh, a smearing of 0.2 eV, coarser grids, larger cores for a host's late metals, and plane waves that fade out around 390 eV. r²SCAN's energies are single points at those structures, on a 5×5×5 mesh (interpolated from a coarser one) with that cutoff at 390 eV and a search for lower electronic and magnetic states, and are extrapolated from a smearing of 0.1 eV to none. PBEsol, RPBE and optB86b-vdW gave single points on the coarse mesh, with spin only where r²SCAN has moments and with those structures stretched to each one's own lattice, and take r²SCAN's correction for the mesh.", "search": "The potential found 13 forms and tried 74 paths between them. r²SCAN then made 19 relaxations, screened the saddles that could matter by single points, and made 3 climbing-image elastic bands, from bent starts. No saddle's vibrations were calculated. The search lets the guest push out a host atom that stays near, but adds no other defect to the ideal crystal. This is diffusion through the perfect lattice, while in a real film grain boundaries are often much faster.", "definitions": "The migration barrier is the highest saddle of the lowest path found on which the guest can travel without end, over the defect's lowest form. The highest saddle over the guest's own element is the solution energy plus the barrier. The guest comes from body-centred tetragonal In. The host's formation energy takes its carbon from diamond. A relaxation volume is by how much the defect would swell a free crystal, and directions are on the conventional cell's three axes.", "known_errors": "Interstitials' barriers in compounds haven't been checked against measurements. In tests, a final mesh 1.6 times as dense moved 9 barriers by 0.01 eV on average (0.4% of their size, and 0.03 eV at most), and 21 vacancies' formation energies by 0.03 eV on average (1.4% of their size, and 0.13 eV at most). Cells of twice the size moved 14 barriers by 0.09 eV on average (3.0% of their size, and 0.39 eV at most), and 12 vacancies' formation energies by 0.07 eV on average (2.3% of their size, and 0.29 eV at most). VASP in our DFT code's place moved 7 barriers by 0.01 eV on average (0.3% of their size, and 0.02 eV at most), and 4 vacancies' formation energies by 0.01 eV on average (0.3% of their size, and 0.02 eV at most). The search can miss a lower path or form. Of 53 routes that a test searched again, twice as hard and with other potentials, 4 ended with a saddle or a resting form over 0.1 eV lower, and 2 with one that much higher, by up to 23% of the barrier. ", "host": {"name": "ZrC", "structure": "rock salt", "space_group": "Fm-3m (225)", "r²SCAN lattice constants, Å": [4.712, 4.712, 4.712], "r²SCAN bulk modulus, GPa": 230, "supercell": "128 sites, at least 13.33 Å from their images", "formation energy, eV per atom": {"r²SCAN": -1.06, "PBEsol": -0.93, "RPBE": -0.92, "optB86b-vdW": -0.99}, "r²SCAN mean Bader charges, e": {"Zr": 2.0, "C": -2.0}, "r²SCAN chemical potentials, in eV from the pure elements'": {"Zr-rich (where C vacancies cost nothing)": {"Zr": -0.98, "C": -1.14}, "C-rich": {"Zr": -2.13, "C": 0.0}}}, "values": {"migration barrier, eV": {"r²SCAN": 3.02, "PBEsol": 3.68, "RPBE": 3.31, "optB86b-vdW": 3.38}, "solution energy, eV": {"r²SCAN": 8.5, "PBEsol": 8.03, "RPBE": 8.27, "optB86b-vdW": 8.34}, "highest saddle over the guest's own element, eV": {"r²SCAN": 11.52, "PBEsol": 11.71, "RPBE": 11.59, "optB86b-vdW": 11.71}, "directions": "That barrier is for travel in all three dimensions.", "with the guest never resting on a host atom's site": {"lowest such form over the lowest of all, eV": {"r²SCAN": 1.51, "PBEsol": 2.29, "RPBE": 1.96, "optB86b-vdW": 2.01}, "migration barrier from that form, eV": {"r²SCAN": 1.51, "PBEsol": 1.39, "RPBE": 1.35, "optB86b-vdW": 1.37}}, "agreement": "r²SCAN, PBEsol, RPBE and optB86b-vdW put the migration barrier from 3.02 to 3.68 eV, a spread of 22% of r²SCAN's value."}, "rates": {"about": "Each is log₁₀ of a rate in s⁻¹, as ν exp(−E/kT) with that functional's energy. ν is 3.4 THz, the frequency in a sine-shaped well of the limiting hop's r²SCAN height, length and mass. That leaves out the entropy and the number of equivalent hops, which can add two or more decades, and an error of 0.1 eV is 0.75 decades at 400 °C.", "one interstitial's passages over the highest saddle": {"100 °C": {"r²SCAN": -28.2, "PBEsol": -37.2, "RPBE": -32.2, "optB86b-vdW": -33.1}, "400 °C": {"r²SCAN": -10.1, "PBEsol": -15.0, "RPBE": -12.3, "optB86b-vdW": -12.7}, "800 °C": {"r²SCAN": -1.6, "PBEsol": -4.7, "RPBE": -3.0, "optB86b-vdW": -3.3}}}, "the lowest form, in r²SCAN": {"form": "The guest is on a site of C, 0.08 Å from its centre. An atom of C (2.3 Å from the guest) lies off the sites, 1.52 Å from an atom of C.", "guest's nearest atoms' distances, Å": {"C": [2.26], "Zr": [2.61, 2.61, 2.65, 2.65, 2.65, 2.69]}, "guest's Bader charge, e": -0.3, "guest's Bader volume, Å³": 18.7, "guest's moment, μB": 0.0, "relaxation volume, Å³": 25.5, "atoms around the guest (x y z from it, Å)": "C 1.13 -1.60 -1.13; Zr -2.60 0.05 -0.02; Zr 0.02 0.05 2.60; Zr 2.64 0.10 -0.10; Zr 0.05 2.65 -0.05; Zr 0.11 0.10 -2.64; Zr -0.18 -2.68 0.18; C 2.17 -2.25 -0.23; C 0.23 -2.25 -2.18; C -2.34 0.05 2.34; C -2.30 0.05 -2.39; C 2.39 0.05 2.30; C -2.38 -2.33 -0.02; C 0.02 -2.33 2.39; C 0.04 2.41 2.33; C -2.33 2.41 -0.04; C 2.41 2.41 -0.05; C 0.05 2.41 -2.41"}, "the highest saddle, in r²SCAN": {"on a hop in which": "the guest moves 2.33 Å", "guest's nearest atoms' distances, Å": {"C": [2.0, 2.01], "Zr": [2.36, 2.36]}, "guest's Bader charge, e": 0.62, "guest's Bader volume, Å³": 13.3, "guest's moment, μB": 0.0, "relaxation volume, Å³": 29.3, "atoms around the guest (x y z from it, Å)": "C 1.42 0.00 -1.42; C -1.42 0.00 1.42; Zr 1.67 0.01 1.67; Zr -1.67 0.00 -1.67; C 1.22 -2.28 1.22; C 1.21 2.28 1.22; C -1.22 -2.28 -1.22; C -1.22 2.28 -1.22; Zr 1.21 -2.34 -1.22; Zr 1.22 2.35 -1.22; Zr -1.22 -2.34 1.22; Zr -1.22 2.34 1.22"}, "path": {"about": "Energies here are r²SCAN's with the quicker settings, over form A, which is the lowest with the final ones. These hops can be repeated without end, and each round advances the guest by 1.67 Å along [0 1 1] on average.", "forms": {"A": {"energy, eV": 0.0, "form": "The guest is on a site of C, 0.08 Å from its centre. An atom of C (2.3 Å from the guest) lies off the sites, 1.52 Å from an atom of C."}, "B": {"energy, eV": 1.44, "form": "The guest lies off the sites, 2.01 Å from the nearest."}}, "hops": [{"from": "B", "to": "B", "in which": "the guest moves 2.33 Å", "top, eV": 2.98}]}, "run_times": ["r²SCAN relaxation of the perfect supercell, in our DFT code (128 atoms): 56 s on 16 vCPUs (AMD EPYC).", "r²SCAN single points at the full cutoff, on the fine mesh with a search for lower electronic states, and on the coarse mesh, in our DFT code (128 atoms): 667 s on 16 vCPUs (AMD EPYC).", "single points in PBEsol, RPBE, optB86b-vdW, in our DFT code (128 atoms): 83 s on 8 vCPUs (AMD EPYC).", "relaxations of a reference crystal or molecule in each functional, in our DFT code, 8 runs (2 to 8 atoms): 4 to 25 s each on 8 vCPUs (AMD EPYC).", "a search for forms and paths with the learned potential PET-OMat-S 1.0, which only proposes structures, 2 runs (129 atoms): 943 to 1,018 s each on 8 vCPUs (Intel Xeon).", "a stretch of the search for the lowest path, which is many r²SCAN relaxations and elastic bands, in our DFT code (129 atoms): 122 s on one H100.", "r²SCAN single points at the full cutoff, on the fine mesh with a search for lower electronic states, and on the coarse mesh, in our DFT code, 4 runs (129 atoms): 25 to 29 s each on one H100.", "single points in PBEsol, RPBE, optB86b-vdW, in our DFT code (129 atoms): 30 s on one H100."]}